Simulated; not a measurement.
{"material": "Fm-3m CaF₂(110) on R-3c LaAlO₃(10-14)", "family": "junctions of semiconductors and insulators", "design": {"substrate": "LaAlO3", "film": "CaF2", "fit": 1}, "method": "One abrupt interface between two stoichiometric slabs in vacuum, at 0 K, with the film strained to the substrate. Each crystal was relaxed beforehand in r²SCAN+rVV10 in VASP. The learned potential PET-MAD ranked its faces and endings, and with D3 chose the arrangement, and but for a ferromagnet set the film's thinning and inner displacements and each slab's far face, which DFT holds as they are. r²SCAN+rVV10 in our DFT code (PAW, 480 eV, dipole correction) relaxed up to 6 Å on each side of the interface, and the same atoms of each slab alone, for up to three pairs of endings. The values are those of the pair with the highest work of separation less what its two cuts cost in the potential. Band edges are those of the unstrained bulk crystals in HSE06, plus any spin–orbit shift from r²SCAN in VASP, lined up by the atoms' potentials in each slab's middle, and followed to the interface along any field there.", "check_against_measurements": {"summary": "The valence offsets were compared with published measurements on 103 pairs, whatever face was measured, and the conduction offsets on 40, many of them derived from measured gaps. They were 0.91 and 0.93 eV off (root mean square). Half of the valence offsets were within 0.38 eV, but 19 missed by over 1 eV, and the worst by 3.9 eV. Sorted afterwards, those with a face that is said to be made neutral by a partly filled plane, or with a warning of a field, did no better than predicting no change, and those with a gap of over 6 eV were about 1.2 eV off. The work and the dipole are unchecked. About a fifth of the library was added after this comparison: most of its magnets, ordered alloys and semimetals, every crystal of over 24 atoms, and those with Pr, Nd or a noble gas.", "properties": {"valence offset": {"bar": "missed, with a mean error in a change of 0.92 eV, against a bar of 0.35 and 1.76 for predicting no change", "least_change_taken_as_resolved": "0.95 eV"}, "conduction offset": {"bar": "missed, with a mean error in a change of 0.70 eV, against a bar of 0.35 and 1.42 for predicting no change", "least_change_taken_as_resolved": "0.95 eV"}}}, "warnings": ["Nothing tests whether the two crystals would react, or whether this interface could be grown. Other faces, endings or oxygen contents can give very different values."], "caution": "Some of these results are doubtful; see the notes after them.", "substrate": {"formula": "LaAlO3", "space_group": "R-3c", "lattice_lengths_A": [5.35, 5.35, 13.066], "face": "(10-14)", "cells_in_the_ending": 1, "outer_planes_before_relaxing": "O₂, La₂Al₂O₂ at 1.3 Å, O₄ at 2.6 Å", "hse06_gap_eV": 5.24, "spin_orbit_coupling_included": true, "bare_ionisation_energy_eV": 7.54, "bare_electron_affinity_eV": 2.3}, "film": {"formula": "CaF2", "space_group": "Fm-3m", "lattice_lengths_A": [5.427, 5.427, 5.427], "face": "(110)", "cells_in_the_ending": 1, "outer_planes_before_relaxing": "CaF₂, CaF₂ at 1.9 Å", "hse06_gap_eV": 9.49, "spin_orbit_coupling_included": false, "bare_ionisation_energy_eV": 8.77, "bare_electron_affinity_eV": -0.72}, "fit": "2 cells of CaF₂(110) on 1 of LaAlO₃(10-14), with [001] along [1-210], in 40.4 Å² and 130 atoms; the film is strained by −1.4% and −1.5% in the plane and +1.5% along its normal", "values": {"valence_offset_eV": -2.84, "conduction_offset_eV": 1.4, "work_of_separation_J_per_m2": 1.04, "shortest_distance_across_A": 2.27, "interface_dipole_eV": -1.62, "alignment": "straddling (type I), with the lower conduction edge in LaAlO₃ and the higher valence edge in LaAlO₃"}, "standard_errors": {"work_of_separation_J_per_m2": 0.08, "valence_offset_eV": 0.2, "conduction_offset_eV": 0.2, "interface_dipole_eV": 0.24, "shortest_distance_across_A": 0.03}, "definitions": {"valence_offset_eV": "The film's valence edge less the substrate's.", "conduction_offset_eV": "The film's conduction edge less the substrate's.", "work_of_separation_J_per_m2": "The energy to part the interface into two relaxed slabs, with the film still strained.", "shortest_distance_across_A": "The shortest distance between an atom of the substrate and one of the film.", "interface_dipole_eV": "How far joining raises the film's levels against the substrate's, from where a common vacuum level puts them.", "standard_errors": "Rough allowances for tied endings, a field in a slab or charge in r²SCAN's bands. They aren't statistical, and leave out the method's own error."}, "search": ["the learned potential PET-MAD, with D3's dispersion, relaxed 30 placings of 3 pairs of endings, and has a work of separation of 1.24 J/m² for this one", "LaAlO₃ ends, before relaxing and in one cell of its face, in O₂, La₂Al₂O₂ at 1.3 Å, O₄ at 2.6 Å", "CaF₂ ends, before relaxing and in one cell of its face, in CaF₂, CaF₂ at 1.9 Å"], "other_endings": ["in the same DFT with LaAlO₃ ending in O₂, La₂Al₂O₂ at 1.4 Å, O₄ at 2.7 Å, which ranks 0.01 J/m² behind: valence offset −2.45 eV, conduction offset +1.80 eV, dipole −1.14 eV and work of separation 1.19 J/m²", "in the same DFT with LaAlO₃ ending in O₂, La₂Al₂O₂ at 1.4 Å, O₄ at 2.7 Å, which ranks 0.14 J/m² behind: valence offset −2.74 eV, conduction offset +1.50 eV, dipole −1.63 eV and work of separation 1.01 J/m²", "another pair of endings ties with the first, in this ranking or in the potential's alone, so its values could have come first"], "bonding": "shortest distance across 2.27 Å (Ca–O, the film's atom first); contacts within 1.17 times their covalent radii and 0.7 Å of both atoms' shortest: Ca–O 4.9 per nm² at 2.27 Å, F–La 9.9 per nm² at 2.75–2.80 Å", "structure": {"cell_A": [[5.35, 0.0, 0.0], [0.0, 7.558, 0.0], [0.0, 0.0, 51.2]], "symbols": "O O La La Al Al O O O O O O La La Al Al O O O O O O La La Al Al O O O O O O La La Al Al O O O O O O La La Al Al O O O O O O La La Al Al O O O O O O La La Al Al O O O O Ca F F Ca F F Ca F F Ca F F Ca F F Ca F F Ca F F Ca F F Ca F F Ca F F Ca F F Ca F F Ca F F Ca F F Ca F F Ca F F Ca F F Ca F F Ca F F Ca F F", "substrate_atoms": 70, "positions_from_the_learned_potential_A": [[1.68, 3.75, 6.88], [3.67, 7.53, 6.89], [2.67, 1.84, 7.83], [2.68, 5.62, 7.83], [5.14, 7.52, 7.98], [0.21, 3.74, 7.98], [0.04, 1.84, 7.86], [5.31, 5.63, 7.86], [3.91, 3.7, 8.99], [1.44, 7.48, 8.99], [4.16, 0.0, 9.49], [1.19, 3.78, 9.48], [5.34, 5.63, 10.59], [0.01, 1.85, 10.59], [2.68, 3.74, 10.57], [2.67, 7.52, 10.57], [2.75, 5.63, 10.56], [2.6, 1.85, 10.56], [1.22, 7.45, 11.78], [4.13, 3.67, 11.78], [1.47, 3.82, 12.05], [3.88, 0.04, 12.05], [2.67, 1.86, 13.24], [2.67, 5.64, 13.24], [5.35, 7.53, 13.24], [5.35, 3.75, 13.24], [0.15, 1.86, 13.24], [5.2, 5.64, 13.24], [3.94, 3.65, 14.5], [1.41, 7.43, 14.5], [4.09, 0.08, 14.65], [1.26, 3.86, 14.65], [5.35, 5.65, 15.91], [5.35, 1.87, 15.91], [2.67, 3.76, 15.91], [2.67, 7.54, 15.91], [2.83, 5.65, 15.91], [2.52, 1.87, 15.91], [1.26, 7.43, 17.17], [4.09, 3.65, 17.17], [1.41, 3.87, 17.32], [3.94, 0.09, 17.32], [2.67, 1.88, 18.58], [2.67, 5.65, 18.58], [5.35, 7.54, 18.58], [5.35, 3.76, 18.58], [0.15, 1.88, 18.58], [5.2, 5.65, 18.58], [3.86, 3.69, 19.74], [1.48, 7.47, 19.74], [4.14, 0.06, 20.06], [1.21, 3.84, 20.06], [5.33, 5.66, 21.2], [0.01, 1.89, 21.2], [2.69, 3.77, 21.29], [2.66, 7.55, 21.29], [2.76, 5.66, 21.22], [2.59, 1.88, 21.22], [1.11, 7.51, 22.26], [4.23, 3.73, 22.26], [1.59, 3.83, 22.96], [3.76, 0.04, 22.97], [2.65, 1.88, 24.31], [2.69, 5.66, 24.31], [0.12, 7.55, 23.71], [5.22, 3.78, 23.71], [0.07, 1.89, 23.83], [5.28, 5.67, 23.83], [3.93, 3.75, 24.97], [1.41, 7.52, 24.98], [2.65, 5.6, 44.13], [3.94, 3.71, 44.31], [1.37, 3.71, 44.32], [5.33, 3.71, 42.42], [1.32, 5.6, 42.33], [3.98, 5.6, 42.32], [2.66, 5.6, 40.38], [4.01, 3.71, 40.41], [1.3, 3.71, 40.41], [5.33, 3.71, 38.46], [1.33, 5.6, 38.45], [3.98, 5.6, 38.45], [2.66, 5.6, 36.51], [4.01, 3.71, 36.51], [1.3, 3.71, 36.51], [5.33, 3.71, 34.56], [1.33, 5.6, 34.56], [3.98, 5.6, 34.56], [2.66, 5.6, 32.62], [4.01, 3.71, 32.62], [1.3, 3.71, 32.62], [5.34, 3.71, 30.72], [1.34, 5.63, 30.64], [3.98, 5.58, 30.63], [2.67, 5.59, 28.68], [3.92, 3.69, 28.68], [1.24, 3.73, 28.76], [5.16, 3.7, 26.88], [1.38, 5.32, 26.59], [3.97, 5.85, 26.68], [2.65, 1.82, 44.13], [3.94, 7.49, 44.31], [1.37, 7.49, 44.32], [5.33, 7.49, 42.42], [1.32, 1.82, 42.33], [3.98, 1.82, 42.32], [2.66, 1.82, 40.38], [4.01, 7.49, 40.41], [1.3, 7.49, 40.41], [5.33, 7.49, 38.46], [1.33, 1.82, 38.45], [3.98, 1.82, 38.45], [2.66, 1.82, 36.51], [4.01, 7.49, 36.51], [1.3, 7.49, 36.51], [5.33, 7.49, 34.56], [1.33, 1.82, 34.56], [3.98, 1.82, 34.56], [2.66, 1.82, 32.62], [4.01, 7.49, 32.62], [1.3, 7.49, 32.62], [5.32, 7.49, 30.72], [1.33, 1.8, 30.63], [3.98, 1.85, 30.64], [2.65, 1.82, 28.69], [4.08, 7.51, 28.76], [1.4, 7.47, 28.69], [0.17, 7.48, 26.88], [1.36, 2.07, 26.69], [3.95, 1.54, 26.59]], "relaxed_positions_A": [[1.68, 3.75, 6.88], [3.67, 7.53, 6.89], [2.67, 1.84, 7.83], [2.68, 5.62, 7.83], [5.14, 7.52, 7.98], [0.21, 3.74, 7.98], [0.04, 1.84, 7.86], [5.31, 5.63, 7.86], [3.91, 3.7, 8.99], [1.44, 7.48, 8.99], [4.16, 0.0, 9.49], [1.19, 3.78, 9.48], [5.34, 5.63, 10.59], [0.01, 1.85, 10.59], [2.68, 3.74, 10.57], [2.67, 7.52, 10.57], [2.75, 5.63, 10.56], [2.6, 1.85, 10.56], [1.22, 7.45, 11.78], [4.13, 3.67, 11.78], [1.47, 3.82, 12.05], [3.88, 0.04, 12.05], [2.67, 1.86, 13.24], [2.67, 5.64, 13.24], [5.35, 7.53, 13.24], [5.35, 3.75, 13.24], [0.15, 1.86, 13.24], [5.2, 5.64, 13.24], [3.94, 3.65, 14.5], [1.41, 7.43, 14.5], [4.09, 0.08, 14.65], [1.26, 3.86, 14.65], [5.35, 5.65, 15.91], [5.35, 1.87, 15.91], [2.67, 3.76, 15.91], [2.67, 7.54, 15.91], [2.83, 5.65, 15.91], [2.52, 1.87, 15.91], [1.26, 7.43, 17.17], [4.09, 3.65, 17.17], [1.41, 3.87, 17.32], [3.94, 0.09, 17.32], [2.67, 1.88, 18.58], [2.67, 5.65, 18.58], [5.35, 7.54, 18.58], [5.35, 3.76, 18.58], [0.15, 1.88, 18.58], [5.2, 5.65, 18.58], [3.87, 3.69, 19.77], [1.48, 7.47, 19.77], [4.14, 0.06, 20.08], [1.21, 3.84, 20.08], [5.33, 5.67, 21.21], [0.02, 1.89, 21.21], [2.69, 3.77, 21.3], [2.65, 7.55, 21.3], [2.75, 5.66, 21.28], [2.59, 1.88, 21.28], [1.13, 7.51, 22.3], [4.22, 3.73, 22.29], [1.57, 3.82, 22.98], [3.77, 0.04, 22.99], [2.66, 1.88, 24.26], [2.68, 5.66, 24.26], [0.13, 7.55, 23.74], [5.21, 3.77, 23.74], [0.05, 1.89, 23.88], [5.29, 5.67, 23.88], [3.91, 3.75, 24.99], [1.43, 7.53, 25.0], [2.66, 5.61, 44.13], [3.95, 3.72, 44.31], [1.37, 3.72, 44.32], [5.33, 3.72, 42.42], [1.33, 5.61, 42.33], [3.99, 5.61, 42.33], [2.66, 5.61, 40.38], [4.01, 3.72, 40.41], [1.31, 3.72, 40.41], [5.34, 3.72, 38.46], [1.34, 5.61, 38.46], [3.98, 5.61, 38.46], [2.66, 5.61, 36.51], [4.01, 3.72, 36.51], [1.31, 3.72, 36.51], [5.34, 3.72, 34.56], [1.34, 5.61, 34.56], [3.98, 5.61, 34.56], [2.66, 5.61, 32.62], [4.01, 3.72, 32.62], [1.31, 3.72, 32.62], [5.34, 3.72, 30.7], [1.34, 5.64, 30.67], [3.98, 5.59, 30.66], [2.67, 5.61, 28.68], [3.94, 3.71, 28.72], [1.27, 3.74, 28.8], [5.16, 3.72, 26.89], [1.36, 5.35, 26.67], [3.98, 5.86, 26.73], [2.66, 1.83, 44.13], [3.95, 7.5, 44.31], [1.37, 7.5, 44.32], [5.33, 7.5, 42.42], [1.33, 1.83, 42.33], [3.99, 1.83, 42.33], [2.66, 1.83, 40.38], [4.01, 7.5, 40.41], [1.31, 7.5, 40.41], [5.34, 7.5, 38.46], [1.34, 1.83, 38.46], [3.98, 1.83, 38.46], [2.66, 1.83, 36.51], [4.01, 7.5, 36.51], [1.31, 7.5, 36.51], [5.34, 7.5, 34.56], [1.34, 1.83, 34.56], [3.98, 1.83, 34.56], [2.66, 1.83, 32.62], [4.01, 7.5, 32.62], [1.31, 7.5, 32.62], [5.33, 7.5, 30.7], [1.34, 1.81, 30.66], [3.98, 1.86, 30.67], [2.66, 1.83, 28.68], [4.06, 7.52, 28.8], [1.38, 7.49, 28.72], [0.17, 7.5, 26.89], [1.35, 2.08, 26.73], [3.96, 1.57, 26.67]], "largest_force_eV_per_A": 0.052}, "notes_on_the_results": {"known_limit": "An outer plane is only partly filled on LaAlO₃(10-14) (which keeps O₂ of a plane of O₄). Such a face's bare levels may be far from a real surface's, and so may the line-up where the crystals hardly bond. The comparison with measurements didn't count these among its partly filled polar planes. Where a line on other endings gives only their values, their warnings weren't printed. Such an ending may have a field, charge in its bands, next to no gap or rearranged atoms, as about half of those in a test of junctions did. Our DFT code often warns that a k-mesh, which is shifted off Γ, lacks the crystal's symmetry. For 107 bulk crystals with that warning, the HSE06 gaps were within 0.1 eV of VASP's. Its effect on the slabs is untested."}, "run_times": ["structure search with the learned potential PET-MAD and D3 (130 atoms): 306 s on 16 vCPUs (AMD EPYC).", "r²SCAN+rVV10 potentials and edges of a bulk crystal in our DFT code, 2 runs (3 to 10 atoms): 9 s each on 16 vCPUs (Intel Xeon).", "HSE06 band edges of a bulk crystal in our DFT code, 2 runs (3 to 10 atoms): 5 to 6 s each on 16 vCPUs (AMD EPYC, Intel Xeon).", "r²SCAN+rVV10 relaxation of a slab in our DFT code, 7 runs (60 to 130 atoms): 33 to 249 s each on 16 vCPUs (AMD EPYC).", "r²SCAN+rVV10 single point of a slab in our DFT code, 7 runs (60 to 130 atoms): 30 to 235 s each on 16 vCPUs (AMD EPYC)."]}